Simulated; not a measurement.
{"material": "Pm-3m Ca₃SnO(110) on P-4m2 InGaP₂(100) [zincblende (110)]", "family": "junctions of semiconductors and insulators", "design": {"substrate": "InGaP2", "film": "Ca3SnO", "fit": 1}, "method": "One abrupt interface between two stoichiometric slabs in vacuum, at 0 K, with the film strained to the substrate. Indices are on the axes of each space group's standard setting. Each crystal was relaxed beforehand in r²SCAN+rVV10 in VASP. The learned potential PET-MAD ranked its faces and endings, and with D3 chose the arrangement, and but for magnetic metals and some other magnets set the film's thinning and inner displacements and each slab's far face, which DFT holds as they are. r²SCAN+rVV10 in our DFT code (PAW, 480 eV, dipole correction) relaxed up to 6 Å on each side of the interface, and the same atoms of each slab alone, for up to three pairs of endings. The values are those of the pair with the highest work of separation less the cost of its two cuts, which is the potential's less what the bare slabs gain in DFT. Band edges are those of the unstrained bulk crystals in HSE06, plus any spin–orbit shift from r²SCAN in VASP, lined up by the atoms' potentials in each slab's middle, and followed to the interface along any field there.", "check_against_measurements": {"summary": "The valence offsets were compared with published measurements on 103 pairs, whatever face was measured, and the conduction offsets on 40, many of them derived from measured gaps. They were 0.91 and 0.93 eV off (root mean square). Half of the valence offsets were within 0.38 eV, but 19 missed by over 1 eV, and the worst by 3.9 eV. Sorted afterwards, those with a face that is said to be made neutral by a partly filled plane, or with a warning of a field, did no better than predicting no change, and those with a gap of over 6 eV were about 1.2 eV off. The work and the dipole are unchecked. About a fifth of the library was added after this comparison: most of its magnets, ordered alloys and semimetals, every crystal of over 24 atoms, and those with Pr, Nd or a noble gas.", "properties": {"valence offset": {"bar": "missed, with a mean error in a change of 0.92 eV, against a bar of 0.35 and 1.76 for predicting no change", "least_change_taken_as_resolved": "0.95 eV"}, "conduction offset": {"bar": "missed, with a mean error in a change of 0.70 eV, against a bar of 0.35 and 1.42 for predicting no change", "least_change_taken_as_resolved": "0.95 eV"}}}, "warnings": ["Under this face, InGaP₂'s ordered cell has planes with unlike shares of In and Ga, where a random alloy's are alike. So its bare levels and the values belong to this ordering and ending, and needn't be the alloy's.", "InGaP₂ is a small ordered cell, which stands for a crystal whose mixed atoms are usually disordered. Its gap and band edges may differ from a random one's by a few tenths of an eV.", "Nothing tests how far the two crystals would react in time, or whether this interface could be grown. Other faces, endings or oxygen contents can give very different values."], "caution": "Some of these results are doubtful; see the notes after them.", "substrate": {"formula": "InGaP2", "space_group": "P-4m2", "lattice_lengths_A": [3.985, 3.985, 5.709], "face": "(100)", "cells_in_the_ending": 1, "outer_planes_before_relaxing": "InP, GaP at 2.0 Å", "on_the_relaxed_bare_face": "each element's outermost atom lies at a depth of 0.0 Å for P, 0.6 Å for In and 2.1 Å for Ga", "hse06_gap_eV": 1.78, "r2scan_rvv10_gap_without_spin_orbit_coupling_eV": 1.39, "spin_orbit_coupling_included": true, "bare_ionisation_energy_eV": 5.42, "bare_electron_affinity_eV": 3.63}, "film": {"formula": "Ca3SnO", "space_group": "Pm-3m", "lattice_lengths_A": [4.809, 4.809, 4.809], "face": "(110)", "cells_in_the_ending": 1, "outer_planes_before_relaxing": "Ca, CaSnO at 1.7 Å (the cut goes through a plane of Ca₂, and leaves it partly filled, with Ca)", "on_the_relaxed_bare_face": "each element's outermost atom lies at a depth of 0.0 Å for Ca, 1.3 Å for Sn and 1.4 Å for O", "note": "The lattice lengths are the unstrained crystal's, and the bare levels the strained film's.", "hse06_gap_eV": 0.24, "r2scan_rvv10_gap_without_spin_orbit_coupling_eV": 0.12, "spin_orbit_coupling_included": true, "bare_ionisation_energy_eV": 2.02, "bare_electron_affinity_eV": 1.78}, "fit": "2 cells of Ca₃SnO(110) on 3 of InGaP₂(100), with [1-10] along [011], in 68.2 Å² and 142 atoms; the film is strained by +2.8% and +1.5% in the plane and −0.8% along its normal", "values": {"valence_offset_eV": 0.63, "conduction_offset_eV": -0.91, "work_of_separation_J_per_m2": 1.43, "shortest_distance_across_A": 2.72, "interface_dipole_eV": -2.76, "alignment": "straddling (type I), with the lower conduction edge in Ca₃SnO and the higher valence edge in Ca₃SnO"}, "standard_errors": {}, "definitions": {"valence_offset_eV": "The film's valence edge less the substrate's.", "conduction_offset_eV": "The film's conduction edge less the substrate's.", "work_of_separation_J_per_m2": "The energy to part the interface into two relaxed slabs, with the film still strained.", "shortest_distance_across_A": "The shortest distance between an atom of the substrate and one of the film.", "interface_dipole_eV": "How far joining raises the film's levels against the substrate's, from where a common vacuum level puts them."}, "search": ["the learned potential PET-MAD, with D3's dispersion, relaxed 32 placings of 2 pairs of endings, and has a work of separation of 1.43 J/m² for this one", "InGaP₂ ends, before relaxing and in one cell of its face, in InP, GaP at 2.0 Å", "Ca₃SnO ends, before relaxing and in one cell of its face, in Ca, CaSnO at 1.7 Å (the cut goes through a plane of Ca₂, and leaves it partly filled, with Ca)", "InGaP₂'s indices are on its ordered cell's axes, and its (100) is the (110) face of its parent zincblende"], "other_endings": ["in the same DFT with InGaP₂ ending in GaP, InP at 2.0 Å, which ranks 0.52 J/m² behind: valence offset +1.44 eV, conduction offset −0.10 eV, dipole −2.30 eV and work of separation 0.90 J/m², with a bare ionisation energy of 5.76 eV for InGaP₂ and Ca–P nearest across (its joined cell's furthest atom, of Ga, moved 0.85 Å)"], "bonding": "shortest distance across 2.72 Å (Ca–P, the film's atom first); contacts within 1.17 times their covalent radii and 0.7 Å of both atoms' shortest: Ca–P 11.7 per nm² at 2.72–3.15 Å, Sn–In 5.9 per nm² at 2.80–3.12 Å, Ca–In 5.9 per nm² at 3.20–3.46 Å, Ca–Ga 1.5 per nm² at 3.39 Å", "structure": {"cell_A": [[3.985, 5.709, 0.0], [-7.969, 5.709, 0.0], [0.0, 0.0, 60.48]], "symbols": "Ga P In P Ga P In P Ga P In P Ga P In P Ga P In P Ga P In P Ga P In P Ga P In P Ga P In P Ga P In P Ga P In P Ga P In P Ga P In P Ga P In P Ga P In P Ga P In P Ga P In P Ga P In P Ca Ca Sn O Ca Ca Ca Sn O Ca Ca Ca Sn O Ca Ca Ca Sn O Ca Ca Ca Sn O Ca Ca Ca Sn O Ca Ca Ca Sn O Ca Ca Ca Sn O Ca Ca Ca Sn O Ca Ca Ca Sn O Ca Ca Ca Sn O Ca Ca Ca Sn O Ca Ca Ca Sn O Ca Ca Ca Sn O Ca", "substrate_atoms": 72, "positions_from_the_learned_potential_A": [[-2.0, 8.21, 7.67], [-3.99, 7.16, 6.97], [-3.98, 5.73, 9.11], [-1.99, 9.89, 9.29], [-1.99, 8.55, 11.26], [-3.98, 7.23, 11.19], [-3.98, 5.71, 13.22], [-1.99, 9.87, 13.22], [-1.99, 8.56, 15.21], [-3.98, 7.26, 15.21], [-3.98, 5.71, 17.2], [-1.99, 9.87, 17.2], [-1.99, 8.56, 19.19], [-3.98, 7.26, 19.19], [-3.98, 5.71, 21.19], [-1.99, 9.87, 21.19], [-1.99, 8.56, 23.18], [-3.98, 7.26, 23.18], [-3.94, 5.76, 25.23], [-1.95, 9.92, 25.08], [-1.93, 8.51, 26.94], [-3.92, 7.29, 27.16], [-1.58, 9.15, 30.87], [-5.67, 4.39, 28.66], [-5.98, 8.21, 7.67], [-0.0, 1.45, 6.97], [0.0, 0.02, 9.11], [1.99, 4.18, 9.29], [-5.97, 8.55, 11.26], [0.0, 1.52, 11.19], [0.0, 0.0, 13.22], [1.99, 4.16, 13.22], [1.99, 2.85, 15.21], [-0.0, 1.55, 15.21], [0.0, 0.0, 17.2], [1.99, 4.16, 17.2], [1.99, 2.85, 19.19], [-0.0, 1.55, 19.19], [0.0, 0.0, 21.19], [1.99, 4.16, 21.19], [1.99, 2.85, 23.18], [-0.0, 1.55, 23.18], [3.95, 5.7, 25.2], [1.96, 4.13, 25.15], [-5.98, 8.48, 27.08], [-0.09, 1.47, 27.32], [-3.97, 10.93, 29.12], [1.93, 3.81, 29.19], [-2.0, 2.5, 7.67], [-0.0, 7.16, 6.97], [0.0, 5.73, 9.11], [-1.99, 4.18, 9.29], [-1.99, 2.84, 11.26], [0.0, 7.23, 11.19], [0.0, 5.71, 13.22], [-1.99, 4.16, 13.22], [-1.99, 2.85, 15.21], [-0.0, 7.26, 15.21], [0.0, 5.71, 17.2], [-1.99, 4.16, 17.2], [-1.99, 2.85, 19.19], [-0.0, 7.26, 19.19], [0.0, 5.71, 21.19], [-1.99, 4.16, 21.19], [-1.99, 2.85, 23.18], [-0.0, 7.26, 23.18], [0.03, 5.75, 25.2], [-1.96, 4.2, 25.16], [-1.98, 3.01, 27.19], [0.11, 7.29, 27.22], [0.13, 5.79, 29.31], [-2.05, 4.43, 29.14], [-0.98, 1.8, 53.51], [-1.76, 4.96, 52.17], [0.24, 7.85, 52.14], [0.08, 3.3, 52.16], [1.25, 5.0, 50.74], [-0.75, 2.13, 50.35], [0.18, 7.74, 48.81], [-1.76, 4.95, 48.79], [2.19, 6.35, 48.78], [-0.8, 2.06, 47.14], [1.2, 4.92, 47.14], [-1.79, 4.92, 45.46], [0.2, 7.77, 45.46], [0.2, 3.49, 45.46], [1.2, 4.92, 43.77], [-0.8, 2.06, 43.77], [0.2, 7.77, 42.08], [-1.79, 4.92, 42.08], [2.19, 6.34, 42.08], [-0.8, 2.06, 40.39], [1.2, 4.92, 40.39], [-1.79, 4.92, 38.71], [0.2, 7.77, 38.71], [0.2, 3.49, 38.71], [1.2, 4.92, 37.02], [-0.8, 2.06, 37.02], [0.2, 7.75, 35.33], [-1.84, 4.89, 35.37], [2.17, 6.32, 35.35], [-0.74, 2.0, 33.7], [1.15, 4.87, 33.57], [-1.84, 4.83, 31.98], [0.37, 7.46, 31.94], [0.15, 3.35, 32.19], [-0.49, 2.47, 30.22], [-4.97, 4.65, 53.51], [-5.74, 7.81, 52.17], [-3.74, 10.7, 52.14], [-3.9, 6.16, 52.16], [-2.73, 7.86, 50.74], [-4.73, 4.98, 50.35], [-3.81, 10.59, 48.81], [-5.75, 7.8, 48.79], [-1.79, 9.2, 48.78], [-4.78, 4.92, 47.14], [-2.79, 7.77, 47.14], [-5.78, 7.77, 45.46], [-3.78, 10.63, 45.46], [-3.78, 6.34, 45.46], [-2.79, 7.77, 43.77], [-4.78, 4.92, 43.77], [-3.78, 10.63, 42.08], [-5.78, 7.77, 42.08], [-1.79, 9.2, 42.08], [-4.78, 4.92, 40.39], [-2.79, 7.77, 40.39], [-5.78, 7.77, 38.71], [-3.78, 10.63, 38.71], [-3.78, 6.34, 38.71], [-2.79, 7.77, 37.02], [-4.78, 4.92, 37.02], [-3.81, 10.59, 35.39], [-5.75, 7.81, 35.38], [-1.78, 9.21, 35.33], [-4.79, 5.12, 33.68], [-2.74, 7.8, 33.56], [-5.72, 7.97, 31.96], [-3.75, 10.83, 32.08], [-3.82, 6.45, 32.05], [-3.8, 6.47, 29.71]], "relaxed_positions_A": [[-2.0, 8.21, 7.67], [-3.99, 7.16, 6.97], [-3.98, 5.73, 9.11], [-1.99, 9.89, 9.29], [-1.99, 8.55, 11.26], [-3.98, 7.23, 11.19], [-3.98, 5.71, 13.22], [-1.99, 9.87, 13.22], [-1.99, 8.56, 15.21], [-3.98, 7.26, 15.21], [-3.98, 5.71, 17.2], [-1.99, 9.87, 17.2], [-1.99, 8.56, 19.19], [-3.98, 7.26, 19.19], [-3.98, 5.71, 21.19], [-1.99, 9.87, 21.19], [-1.99, 8.56, 23.18], [-3.98, 7.26, 23.18], [-3.96, 5.74, 25.2], [-1.97, 9.91, 25.09], [-1.96, 8.49, 26.96], [-3.95, 7.28, 27.16], [-1.65, 9.13, 30.94], [-5.69, 4.34, 28.67], [-5.98, 8.21, 7.67], [-0.0, 1.45, 6.97], [0.0, 0.02, 9.11], [1.99, 4.18, 9.29], [-5.97, 8.55, 11.26], [0.0, 1.52, 11.19], [0.0, 0.0, 13.22], [1.99, 4.16, 13.22], [1.99, 2.85, 15.21], [0.0, 1.55, 15.21], [0.0, 0.0, 17.2], [1.99, 4.16, 17.2], [1.99, 2.85, 19.19], [0.0, 1.55, 19.19], [0.0, 0.0, 21.19], [1.99, 4.16, 21.19], [1.99, 2.85, 23.18], [0.0, 1.55, 23.18], [3.95, 5.7, 25.21], [1.96, 4.13, 25.16], [-5.99, 8.47, 27.1], [-0.09, 1.48, 27.32], [-3.98, 10.91, 29.13], [1.94, 3.78, 29.22], [-2.0, 2.5, 7.67], [-0.0, 7.16, 6.97], [0.0, 5.73, 9.11], [-1.99, 4.18, 9.29], [-1.99, 2.84, 11.26], [0.0, 7.23, 11.19], [0.0, 5.71, 13.22], [-1.99, 4.16, 13.22], [-1.99, 2.85, 15.21], [0.0, 7.26, 15.21], [0.0, 5.71, 17.2], [-1.99, 4.16, 17.2], [-1.99, 2.85, 19.19], [0.0, 7.26, 19.19], [0.0, 5.71, 21.19], [-1.99, 4.16, 21.19], [-1.99, 2.85, 23.18], [0.0, 7.26, 23.18], [0.04, 5.75, 25.2], [-1.95, 4.2, 25.15], [-1.98, 3.03, 27.2], [0.11, 7.3, 27.22], [0.2, 5.81, 29.29], [-2.0, 4.48, 29.15], [-1.0, 1.81, 53.53], [-1.78, 4.97, 52.19], [0.23, 7.86, 52.17], [0.07, 3.32, 52.18], [1.23, 5.01, 50.76], [-0.77, 2.14, 50.37], [0.16, 7.75, 48.84], [-1.78, 4.96, 48.82], [2.18, 6.36, 48.81], [-0.81, 2.07, 47.17], [1.18, 4.93, 47.17], [-1.81, 4.93, 45.48], [0.18, 7.78, 45.48], [0.18, 3.5, 45.48], [1.18, 4.93, 43.79], [-0.81, 2.07, 43.79], [0.18, 7.78, 42.1], [-1.81, 4.93, 42.1], [2.18, 6.36, 42.1], [-0.81, 2.07, 40.42], [1.18, 4.93, 40.42], [-1.81, 4.93, 38.73], [0.18, 7.78, 38.73], [0.18, 3.5, 38.73], [1.18, 4.93, 37.04], [-0.81, 2.07, 37.04], [0.19, 7.79, 35.37], [-1.84, 4.91, 35.36], [2.17, 6.35, 35.39], [-0.77, 2.06, 33.72], [1.11, 4.91, 33.65], [-1.82, 4.89, 31.95], [0.39, 7.48, 31.91], [0.13, 3.42, 32.21], [-0.5, 2.47, 30.19], [-4.99, 4.66, 53.53], [-5.76, 7.83, 52.19], [-3.76, 10.71, 52.17], [-3.92, 6.17, 52.18], [-2.75, 7.87, 50.76], [-4.75, 4.99, 50.37], [-3.83, 10.6, 48.84], [-5.76, 7.81, 48.82], [-1.81, 9.21, 48.81], [-4.8, 4.93, 47.17], [-2.81, 7.78, 47.17], [-5.79, 7.78, 45.48], [-3.8, 10.64, 45.48], [-3.8, 6.36, 45.48], [-2.81, 7.78, 43.79], [-4.8, 4.93, 43.79], [-3.8, 10.64, 42.1], [-5.79, 7.78, 42.1], [-1.81, 9.21, 42.1], [-4.8, 4.93, 40.42], [-2.81, 7.78, 40.42], [-5.79, 7.78, 38.73], [-3.8, 10.64, 38.73], [-3.8, 6.36, 38.73], [-2.81, 7.78, 37.04], [-4.8, 4.93, 37.04], [-3.81, 10.62, 35.39], [-5.76, 7.83, 35.39], [-1.79, 9.22, 35.32], [-4.79, 5.11, 33.66], [-2.75, 7.76, 33.62], [-5.71, 8.06, 32.01], [-3.72, 10.87, 32.11], [-3.81, 6.46, 32.07], [-3.98, 6.33, 29.71]], "largest_force_eV_per_A": 0.017}, "notes_on_the_results": {"warnings": ["Ca₃SnO's bare levels, and so the dipole, are those of its partly filled plane, and may be far from a real surface's. So may the line-up, where the crystals hardly bond.", "r²SCAN all but closes Ca₃SnO's gap, so its edges are less sure.", "The joined cell has rearranged, moving an atom of In in InGaP₂ by 3.3 Å and an atom of Ca in Ca₃SnO by 1.7 Å, and another search could end elsewhere.", "The crystals have begun to react or mix, and the values include that. These atoms have lost at least half of their shortest bonds to their own crystal, and are bonded to the other: 1 In of InGaP₂ (from P to Sn)."]}, "run_times": ["structure search with the learned potential PET-MAD and D3 (142 atoms): 597 s on 16 vCPUs (Intel Xeon).", "r²SCAN+rVV10 potentials and edges of a bulk crystal in our DFT code, 2 runs (4 to 5 atoms): 4 to 5 s each on 16 vCPUs (AMD EPYC).", "HSE06 band edges of a bulk crystal in our DFT code, 2 runs (4 to 5 atoms): 8 s each on 16 vCPUs (AMD EPYC).", "r²SCAN+rVV10 relaxation of a slab in our DFT code, 5 runs (70 to 142 atoms): 36 to 308 s each on 16 vCPUs (AMD EPYC, Intel Xeon).", "r²SCAN+rVV10 single point of a slab in our DFT code, 4 runs (72 to 142 atoms): 30 to 153 s each on 16 vCPUs (AMD EPYC).", "r²SCAN+rVV10 single point of a slab in our DFT code (70 atoms): 161 s on 16 vCPUs (Intel Xeon)."]}